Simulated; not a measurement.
{"material": "Pm-3m ZrRh₃(100) on P-3m1 SrZn₂P₂(10-11)", "family": "metals on semiconductors and insulators", "design": {"substrate": "SrZn2P2", "film": "ZrRh3", "fit": 1}, "method": "One abrupt interface between two stoichiometric slabs in vacuum, at 0 K, with the film strained to the substrate. Indices are on the axes of each space group's standard setting. Each crystal was relaxed beforehand in r²SCAN+rVV10 in VASP. The learned potential PET-MAD ranked its faces and endings, and with D3 chose the arrangement, and but for magnetic metals and some other magnets set the film's thinning and inner displacements and each slab's far face, which DFT holds as they are. r²SCAN+rVV10 in our DFT code (PAW, 480 eV, dipole correction) relaxed up to 6 Å on each side of the interface, and the same atoms of each slab alone, for up to three pairs of endings. The values are those of the pair with the highest work of separation less the cost of its two cuts, which is the potential's less what the bare slabs gain in DFT. Band edges are those of the unstrained bulk crystals in HSE06, plus any spin–orbit shift from r²SCAN in VASP, lined up by the atoms' potentials in each slab's middle, and followed to the interface along any field there.", "check_against_measurements": {"summary": "The barriers were compared with published measurements on 249 pairs, whatever face was measured and with a pair's two barriers related by its measured gap, and were 0.45 eV off for electrons and 0.53 for holes (root mean square), with the largest misses on wide gaps. Their differences between two substrates under one metal beat predicting none, though for electrons only narrowly without the gaps of over 5 eV, but those between two metals on one substrate didn't: they were 0.44 eV off against 0.38, though 70% of those measured at 0.2 eV or more had the right sign. The works were compared with those of 62 pairs, mostly from liquid drops on ceramics or glass and then raised by 28% (the median by which the solid metals' calculated surface energies exceed their liquids' measured surface tensions), and were 0.76 J/m² too high on average, most of all on nitrides, SiC and diamond, and their differences were worse than predicting none (1.04 against 0.54 J/m²). The dipole is unchecked. Where two metals' barriers were calculated to differ by 0.65 eV or more, the measured difference was typically a third of that, so a ranking of metals is the calculation's, and may not hold in real contacts. The 25 electron barriers that were calculated at 0.6 eV or less, with 1.5 eV or more for holes, were 0.5 eV too low on average. About a fifth of the library was added after this comparison: most of its magnets, ordered alloys and semimetals, every crystal of over 24 atoms, and those with Pr, Nd or a noble gas. Eleven electron barriers with those metals, seven of them Cr's, were then 0.77 eV off, or 0.43 without Cr on BN, which was 2.2 eV too low. Three more were stopped unfinished.", "properties": {"electron barrier": {"bar": "missed, with an error in a change of substrate of 0.63 eV, against a bar of 0.40 and 1.31 for predicting no change", "least_change_taken_as_resolved": "0.65 eV"}, "hole barrier": {"bar": "missed, with an error in a change of substrate of 0.80 eV, against a bar of 0.40 and 1.71 for predicting no change", "least_change_taken_as_resolved": "0.8 eV"}}, "failed": {"a barrier's change between two metals on one substrate": "an error of 0.44 eV, against a bar of 0.40 and 0.38 for predicting no change", "work of separation": "an error in a change of 1.04 J/m², against a bar of 0.45 and 0.54 for predicting no change"}}, "warnings": ["Nothing tests whether the two crystals would react, or whether this interface could be grown. Other faces, endings or oxygen contents can give very different values."], "caution": "Some of these results are doubtful; see the notes after them.", "substrate": {"formula": "SrZn2P2", "space_group": "P-3m1", "lattice_lengths_A": [4.068, 4.068, 7.079], "face": "(10-11)", "cells_in_the_ending": 1, "outer_planes_before_relaxing": "Zn, SrP at 0.8 Å, P at 1.1 Å, Zn at 1.9 Å", "hse06_gap_eV": 1.45, "r2scan_rvv10_gap_without_spin_orbit_coupling_eV": 1.05, "spin_orbit_coupling_included": true, "bare_ionisation_energy_eV": 3.99, "bare_electron_affinity_eV": 2.54}, "film": {"formula": "ZrRh3", "space_group": "Pm-3m", "lattice_lengths_A": [3.922, 3.922, 3.922], "face": "(100)", "cells_in_the_ending": 1, "outer_planes_before_relaxing": "Rh₂, ZrRh at 2.0 Å", "note": "The lattice lengths are the unstrained crystal's, and the bare levels the strained film's.", "bare_work_function_eV": 4.79}, "fit": "4 cells of ZrRh₃(100) on 2 of SrZn₂P₂(10-11), with [010] along [1-210], in 64.3 Å² and 118 atoms; the film is strained by +3.7% and +0.8% in the plane and −2.1% along its normal", "values": {"electron_barrier_eV": 0.53, "hole_barrier_eV": 0.92, "work_of_separation_J_per_m2": 3.23, "shortest_distance_across_A": 2.26, "interface_dipole_eV": 1.73}, "standard_errors": {}, "definitions": {"electron_barrier_eV": "The substrate's conduction edge less the Fermi level.", "hole_barrier_eV": "The Fermi level less the substrate's valence edge.", "work_of_separation_J_per_m2": "The energy to part the interface into two relaxed slabs, with the film still strained.", "shortest_distance_across_A": "The shortest distance between an atom of the substrate and one of the film.", "interface_dipole_eV": "How far joining raises the film's levels against the substrate's, from where a common vacuum level puts them."}, "search": ["the learned potential PET-MAD, with D3's dispersion, relaxed 32 placings of 2 pairs of endings, and has a work of separation of 3.30 J/m² for this one", "SrZn₂P₂ ends, before relaxing and in one cell of its face, in Zn, SrP at 0.8 Å, P at 1.1 Å, Zn at 1.9 Å", "ZrRh₃ ends, before relaxing and in one cell of its face, in Rh₂, ZrRh at 2.0 Å"], "other_endings": ["in the same DFT with ZrRh₃ ending in ZrRh, Rh₂ at 2.0 Å, which ranks 1.27 J/m² behind: electron barrier 0.36 eV, hole barrier 1.08 eV, dipole +1.61 eV and work of separation 1.98 J/m² (its joined cell's furthest atom, of P, moved 1.02 Å)"], "bonding": "shortest distance across 2.26 Å (Rh–P, the film's atom first); contacts within 1.17 times their covalent radii and 0.7 Å of both atoms' shortest: Rh–P 24.9 per nm² at 2.26–2.36 Å, Rh–Zn 12.4 per nm² at 2.58–2.76 Å", "structure": {"cell_A": [[4.068, 0.0, 0.0], [0.0, 15.815, 0.0], [0.0, 0.0, 44.8]], "symbols": "Zn P Sr P Zn Zn P Sr P Zn Zn P Sr P Zn Zn P Sr P Zn Zn P Sr P Zn Zn P Sr P Zn Zn P Sr P Zn Zn P Sr P Zn Zn P Sr P Zn Zn P Sr P Zn Zn P Sr P Zn Zn P Sr P Zn Zn P Sr P Zn Zn P Sr P Zn Zr Rh Rh Rh Zr Rh Rh Rh Zr Rh Rh Rh Zr Rh Rh Rh Zr Rh Rh Rh Zr Rh Rh Rh Zr Rh Rh Rh Zr Rh Rh Rh Zr Rh Rh Rh Zr Rh Rh Rh Zr Rh Rh Rh Zr Rh Rh Rh", "substrate_atoms": 70, "positions_from_the_learned_potential_A": [[4.07, 2.96, 6.83], [2.03, 4.12, 7.02], [4.06, 6.36, 7.17], [4.06, 0.69, 7.38], [2.03, 1.74, 8.26], [2.03, 4.53, 9.45], [4.07, 5.69, 10.17], [4.06, 0.04, 10.39], [2.03, 2.31, 10.6], [0.0, 3.45, 11.31], [4.07, 6.15, 12.59], [2.03, 7.27, 13.34], [2.03, 1.63, 13.52], [4.07, 3.9, 13.71], [2.03, 5.02, 14.46], [2.03, 7.72, 15.74], [2.03, 0.93, 16.5], [0.0, 3.2, 16.68], [2.03, 5.47, 16.86], [0.0, 6.59, 17.61], [2.03, 1.38, 18.9], [0.0, 2.5, 19.65], [2.03, 4.77, 19.83], [4.07, 7.04, 20.01], [0.0, 0.25, 20.77], [0.04, 2.83, 22.16], [2.06, 4.1, 22.73], [4.05, 6.31, 22.76], [0.04, 0.64, 23.32], [2.09, 1.39, 24.58], [2.21, 3.87, 25.01], [2.69, 4.67, 27.17], [0.52, 14.64, 25.96], [2.6, 0.71, 27.16], [0.66, 2.62, 26.55], [2.03, 10.87, 6.83], [4.07, 12.03, 7.02], [2.03, 14.27, 7.17], [2.03, 8.6, 7.38], [4.07, 9.64, 8.26], [0.0, 12.44, 9.45], [2.03, 13.6, 10.17], [2.03, 7.95, 10.39], [4.07, 10.22, 10.6], [2.03, 11.36, 11.31], [2.03, 14.05, 12.59], [0.0, 15.17, 13.34], [0.0, 9.54, 13.52], [2.03, 11.81, 13.71], [0.0, 12.93, 14.46], [4.07, 15.62, 15.74], [0.0, 8.84, 16.5], [2.03, 11.11, 16.68], [4.07, 13.38, 16.86], [2.03, 14.5, 17.61], [4.07, 9.29, 18.9], [2.03, 10.41, 19.65], [0.0, 12.68, 19.83], [2.03, 14.95, 20.01], [2.03, 8.16, 20.77], [2.0, 10.76, 22.13], [4.03, 12.02, 22.81], [2.07, 14.28, 22.79], [2.07, 8.52, 23.27], [0.08, 9.57, 24.15], [3.39, 11.76, 25.05], [2.64, 12.55, 27.13], [0.68, 6.79, 26.03], [2.68, 8.6, 27.3], [0.66, 10.34, 26.56], [0.62, 2.66, 37.89], [2.66, 0.69, 37.97], [0.62, 0.69, 36.1], [2.66, 2.66, 36.1], [0.62, 2.67, 34.16], [2.66, 0.69, 34.17], [0.62, 0.68, 32.26], [2.66, 2.65, 32.27], [0.63, 2.66, 30.35], [2.65, 0.67, 30.34], [0.6, 0.71, 28.34], [2.7, 2.68, 28.35], [0.62, 14.52, 37.89], [2.66, 12.55, 37.97], [0.62, 12.55, 36.1], [2.66, 14.52, 36.1], [0.62, 14.53, 34.16], [2.66, 12.55, 34.17], [0.62, 12.56, 32.26], [2.65, 14.53, 32.26], [0.61, 14.52, 30.33], [2.66, 12.57, 30.34], [0.61, 12.52, 28.28], [2.63, 14.53, 28.32], [0.62, 10.57, 37.89], [2.66, 8.59, 37.97], [0.62, 8.59, 36.1], [2.66, 10.57, 36.1], [0.62, 10.57, 34.16], [2.66, 8.6, 34.17], [0.63, 8.6, 32.27], [2.66, 10.58, 32.27], [0.62, 10.6, 30.36], [2.66, 8.6, 30.38], [0.63, 8.59, 28.44], [2.63, 10.59, 28.36], [0.62, 6.62, 37.89], [2.66, 4.64, 37.97], [0.62, 4.64, 36.1], [2.66, 6.62, 36.1], [0.62, 6.62, 34.16], [2.66, 4.64, 34.17], [0.63, 4.63, 32.27], [2.66, 6.62, 32.28], [0.63, 6.59, 30.38], [2.66, 4.62, 30.37], [0.65, 4.63, 28.33], [2.67, 6.6, 28.41]], "relaxed_positions_A": [[4.07, 2.96, 6.83], [2.03, 4.12, 7.02], [4.06, 6.36, 7.17], [4.06, 0.69, 7.38], [2.03, 1.74, 8.26], [2.03, 4.53, 9.45], [4.07, 5.69, 10.17], [4.06, 0.04, 10.39], [2.03, 2.31, 10.6], [0.0, 3.45, 11.31], [4.07, 6.15, 12.59], [2.03, 7.27, 13.34], [2.03, 1.63, 13.52], [4.07, 3.9, 13.71], [2.03, 5.02, 14.46], [2.03, 7.72, 15.74], [2.03, 0.93, 16.5], [0.0, 3.2, 16.68], [2.03, 5.47, 16.86], [0.0, 6.59, 17.61], [2.03, 1.38, 18.9], [0.0, 2.5, 19.65], [2.03, 4.77, 19.83], [4.07, 7.04, 20.01], [0.0, 0.25, 20.77], [0.06, 2.86, 22.17], [2.08, 4.13, 22.72], [4.06, 6.32, 22.78], [0.05, 0.66, 23.31], [2.11, 1.39, 24.61], [2.28, 3.87, 25.01], [2.66, 4.67, 27.22], [0.51, 14.65, 25.99], [2.59, 0.71, 27.21], [0.62, 2.65, 26.55], [2.03, 10.87, 6.83], [4.07, 12.03, 7.02], [2.03, 14.27, 7.17], [2.03, 8.6, 7.38], [4.07, 9.64, 8.26], [0.0, 12.44, 9.45], [2.03, 13.6, 10.17], [2.03, 7.95, 10.39], [4.07, 10.22, 10.6], [2.03, 11.36, 11.31], [2.03, 14.05, 12.59], [0.0, 15.17, 13.34], [0.0, 9.54, 13.52], [2.03, 11.81, 13.71], [0.0, 12.93, 14.46], [4.07, 15.62, 15.74], [0.0, 8.84, 16.5], [2.03, 11.11, 16.68], [4.07, 13.38, 16.86], [2.03, 14.5, 17.61], [4.07, 9.29, 18.9], [2.03, 10.41, 19.65], [0.0, 12.68, 19.83], [2.03, 14.95, 20.01], [2.03, 8.16, 20.77], [2.0, 10.78, 22.12], [4.03, 12.03, 22.79], [2.08, 14.29, 22.81], [2.1, 8.55, 23.27], [0.13, 9.61, 24.16], [3.31, 11.78, 25.04], [2.62, 12.58, 27.17], [0.68, 6.79, 26.06], [2.65, 8.6, 27.37], [0.63, 10.39, 26.6], [0.61, 2.67, 37.92], [2.64, 0.69, 38.0], [0.6, 0.69, 36.13], [2.64, 2.67, 36.14], [0.6, 2.67, 34.19], [2.64, 0.7, 34.21], [0.6, 0.69, 32.28], [2.64, 2.66, 32.29], [0.61, 2.67, 30.39], [2.63, 0.69, 30.38], [0.58, 0.74, 28.37], [2.66, 2.68, 28.4], [0.61, 14.53, 37.92], [2.64, 12.55, 38.0], [0.6, 12.56, 36.13], [2.64, 14.53, 36.14], [0.6, 14.53, 34.19], [2.64, 12.56, 34.21], [0.6, 12.57, 32.29], [2.63, 14.54, 32.29], [0.59, 14.53, 30.37], [2.63, 12.57, 30.38], [0.58, 12.54, 28.33], [2.62, 14.54, 28.39], [0.61, 10.58, 37.92], [2.64, 8.6, 38.0], [0.6, 8.6, 36.13], [2.64, 10.58, 36.14], [0.6, 10.58, 34.19], [2.64, 8.6, 34.21], [0.61, 8.61, 32.28], [2.64, 10.59, 32.3], [0.6, 10.62, 30.4], [2.64, 8.61, 30.42], [0.61, 8.62, 28.47], [2.61, 10.61, 28.4], [0.61, 6.62, 37.92], [2.64, 4.65, 38.0], [0.6, 4.65, 36.13], [2.64, 6.62, 36.14], [0.6, 6.63, 34.19], [2.64, 4.65, 34.21], [0.61, 4.64, 32.29], [2.64, 6.62, 32.3], [0.61, 6.6, 30.42], [2.65, 4.63, 30.41], [0.62, 4.63, 28.38], [2.65, 6.6, 28.45]], "largest_force_eV_per_A": 0.022}, "notes_on_the_results": {"known_limit": "The crystals have begun to react or mix, which the values include, where atoms have lost at least half of their shortest bonds to their own crystal and are bonded to the other: 1 P of SrZn₂P₂ (from Zn to Rh). Against measurements of liquid metals on crystals with a gap, this method's works of separation did worse than predicting no change. They are those of ideal, clean faces, and can be many times the measured ones, above all on diamond, SiC and nitrides.", "warnings": ["The joined cell has rearranged, moving an atom of P in SrZn₂P₂ by 2.4 Å, and another search could end elsewhere."]}, "run_times": ["structure search with the learned potential PET-MAD and D3 (118 atoms): 290 s on 16 vCPUs (AMD EPYC).", "r²SCAN+rVV10 potentials and edges of a bulk crystal in our DFT code (5 atoms): 5 s on 16 vCPUs (AMD EPYC).", "HSE06 band edges of a bulk crystal in our DFT code (5 atoms): 10 s on 16 vCPUs (Intel Xeon).", "r²SCAN+rVV10 relaxation of a slab in our DFT code, 5 runs (48 to 118 atoms): 51 to 558 s each on 16 vCPUs (AMD EPYC, Intel Xeon).", "r²SCAN+rVV10 single point of a slab in our DFT code, 5 runs (48 to 118 atoms): 18 to 250 s each on 16 vCPUs (AMD EPYC, Intel Xeon)."]}